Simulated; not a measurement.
{"formula": "KSr3PtO6", "space_group": "R-3c", "property": "Bader charges", "method": {"name": "r²SCAN, with Bader's analysis of the density", "program": "our DFT code", "known_error": "In our tests on over 100 crystals, our DFT code's and VASP's mean charges of an element differed by 0.01 e in the median, and by about 0.3 e at most, in perchlorates, where our DFT code's match a calculation with all the electrons."}, "notes": ["A Bader charge is not an oxidation state: in a salt it's usually smaller, and in an alloy it also counts how the atoms share the space.", "Our own script averages the atoms' charges, and gives any maximum of the density on a bond between two like atoms of a non-metal or metalloid to those atoms.", "Electrons between the atoms, as in an electride, count as an atom's unless the density has a maximum there.", "The values leave out spin–orbit coupling.", "The remaining notes are on the crystal's structure and ground state.", "Without a U, r²SCAN can turn an insulating oxide or halide with moments into a metal.", "The magnetic orders were compared without spin–orbit coupling, which is strong on Pt, and can change which is lowest.", "r²SCAN can give a metal moments that are too large, or that the real one lacks, and can choose the wrong order."], "caution": "The crystal's structure or ground state is in some doubt; see the notes after the results.", "values": {"mean_charges_e": {"K": 0.78, "Sr": 1.6, "Pt": 1.61, "O": -1.2}, "mean_basin_volumes_Å3": {"K": 16.9, "Sr": 16.7, "Pt": 11.7, "O": 14.1}}, "structure": {"cell": {"a": 9.587, "c": 12.313}, "sites": [["K", "6a", 0, 0, 0.25], ["Sr", "18e", 0.3627, 0, 0.25], ["Pt", "6b", 0, 0, 0], ["O", "36f", 0.0272, 0.1869, 0.4083]], "relaxed_in": "r²SCAN", "starting_structure": "a guess, made by putting other elements into another crystal's structure, and relaxing or resizing it with learned potentials"}, "ground_state": {"method": "r²SCAN", "program": "our DFT code", "energy_above_hull_meV_per_atom": 7, "magnetic_order": "ferromagnetic"}, "notes_on_the_results": {"notes": ["The remaining notes are on the crystal's structure and ground state.", "The Pt ions lie on a symmetry axis and, by a rough count from the net moment, may have their d level partly filled. Uniform strains that split it led to no clearly lower state, but no run started from a Jahn–Teller distortion that alternates from ion to ion. So r²SCAN could have missed a gap that needs such a distortion, or an order of the orbitals or charges.", "The ground state's Fermi level lies about 0.2 eV below a gap of about 2.5 eV, with 2 holes between them for every 22 atoms."]}, "run_times": {"this_property": ["Our DFT code, r²SCAN single point with Bader charges (22 atoms, 8×8×8 k-mesh, spin-polarised): 29 s on 16 vCPUs (AMD EPYC)."]}}